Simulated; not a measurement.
{"series": "The 180° wall on (11-20), the armchair inversion boundary, in bulk AlP that is strained across its polar axis", "what_changes": "the biaxial strain", "about": "These values are gathered from the members' own records, and the series may have further members that aren't given here. A pair of members is compared in the methods that have both. The methods disagree on it if two put it in opposite orders, each by more than any stated margin, and it's otherwise too close to tell if one is within that margin. Signs are counted likewise. A percentage is null where the mean size is within the margin. Agreement between methods doesn't show that they're right.", "quantities": [{"quantity": "the wall's energy, in mJ/m²", "methods_and_checks": ["Plane-wave PAW DFT at 0 K in the DFT code. r²SCAN+rVV10, r²SCAN and PBEsol each have their own structures, and the LDA and HSE06 are single points on the first's, scaled to their own lattices. No directly measured wall energy was found to check these against."], "members": [{"member": "−3%", "r²SCAN+rVV10": 306.1, "r²SCAN": 289.9, "PBEsol": 283.3, "LDA": 298.7, "HSE06": 289.2}, {"member": "0%", "r²SCAN+rVV10": 250.6, "r²SCAN": 237.2, "PBEsol": 231.7, "LDA": 244.9, "HSE06": 236.8}, {"member": "+3%", "r²SCAN+rVV10": 199.3, "r²SCAN": 188.5, "PBEsol": 182.1, "LDA": 193.1, "HSE06": 188.0}], "agreement": {"margin": 2.0, "all methods": {"on_each_member's_sign": {"agree": 3, "disagree": 0}, "on_each_pair's_order": {"agree": 3, "disagree": 0}}, "r²SCAN against r²SCAN+rVV10": {"on_each_member's_sign": {"agree": 3, "disagree": 0}, "on_each_pair's_order": {"agree": 3, "disagree": 0}, "mean_difference": -13.5, "mean_absolute_difference_as_percent_of_the_mean_size": 5.3, "mean_absolute_difference_in_changes_between_members_as_percent_of_their_mean_size": 5.1}, "PBEsol against r²SCAN+rVV10": {"on_each_member's_sign": {"agree": 3, "disagree": 0}, "on_each_pair's_order": {"agree": 3, "disagree": 0}, "mean_difference": -19.6, "mean_absolute_difference_as_percent_of_the_mean_size": 7.8, "mean_absolute_difference_in_changes_between_members_as_percent_of_their_mean_size": 5.2}, "LDA against r²SCAN+rVV10": {"on_each_member's_sign": {"agree": 3, "disagree": 0}, "on_each_pair's_order": {"agree": 3, "disagree": 0}, "mean_difference": -6.43, "mean_absolute_difference_as_percent_of_the_mean_size": 2.6, "mean_absolute_difference_in_changes_between_members_as_percent_of_their_mean_size": 1.6}, "HSE06 against r²SCAN+rVV10": {"on_each_member's_sign": {"agree": 3, "disagree": 0}, "on_each_pair's_order": {"agree": 3, "disagree": 0}, "mean_difference": -14.0, "mean_absolute_difference_as_percent_of_the_mean_size": 5.6, "mean_absolute_difference_in_changes_between_members_as_percent_of_their_mean_size": 5.2}}}, {"quantity": "the barrier to one step of the whole wall, in mJ/m²", "methods_and_checks": ["Plane-wave PAW DFT at 0 K in the DFT code. r²SCAN+rVV10, r²SCAN and PBEsol each have their own structures, and the LDA and HSE06 are single points on the first's, scaled to their own lattices. These barriers are for a periodic cell, and none has been checked against a measurement. In AlN eight defects' effects on one changed by 100% of their mean size, on average, in a cell of twice the area."], "members": [{"member": "−3%", "r²SCAN+rVV10": 294.3, "r²SCAN": 295.3, "PBEsol": 273.5, "LDA": 282.0, "HSE06": 295.7}, {"member": "0%", "r²SCAN+rVV10": 250.5, "r²SCAN": 251.9, "PBEsol": 229.8, "LDA": 236.9, "HSE06": 250.9}, {"member": "+3%", "r²SCAN+rVV10": 217.2, "r²SCAN": 219.3, "PBEsol": 195.4, "LDA": 201.3, "HSE06": 217.2}], "agreement": {"margin": 2.0, "all methods": {"on_each_member's_sign": {"agree": 3, "disagree": 0}, "on_each_pair's_order": {"agree": 3, "disagree": 0}}, "r²SCAN against r²SCAN+rVV10": {"on_each_member's_sign": {"agree": 3, "disagree": 0}, "on_each_pair's_order": {"agree": 3, "disagree": 0}, "mean_difference": 1.5, "mean_absolute_difference_as_percent_of_the_mean_size": 0.6, "mean_absolute_difference_in_changes_between_members_as_percent_of_their_mean_size": 1.4}, "PBEsol against r²SCAN+rVV10": {"on_each_member's_sign": {"agree": 3, "disagree": 0}, "on_each_pair's_order": {"agree": 3, "disagree": 0}, "mean_difference": -21.1, "mean_absolute_difference_as_percent_of_the_mean_size": 8.3, "mean_absolute_difference_in_changes_between_members_as_percent_of_their_mean_size": 1.4}, "LDA against r²SCAN+rVV10": {"on_each_member's_sign": {"agree": 3, "disagree": 0}, "on_each_pair's_order": {"agree": 3, "disagree": 0}, "mean_difference": -13.9, "mean_absolute_difference_as_percent_of_the_mean_size": 5.5, "mean_absolute_difference_in_changes_between_members_as_percent_of_their_mean_size": 4.7}, "HSE06 against r²SCAN+rVV10": {"on_each_member's_sign": {"agree": 3, "disagree": 0}, "on_each_pair's_order": {"agree": 3, "disagree": 0}, "mean_difference": 0.6, "mean_absolute_difference_as_percent_of_the_mean_size": 0.2, "mean_absolute_difference_in_changes_between_members_as_percent_of_their_mean_size": 1.8}}}]}